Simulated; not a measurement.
{"material": "P6₃/mmc La(0001) on I4/mmm Cs₂HgO₂(101)", "family": "metals on semiconductors and insulators", "design": {"substrate": "Cs2HgO2", "film": "La", "fit": 1}, "method": "Our DFT code. r²SCAN+rVV10 with PAW at 480 eV and a dipole correction, on two stoichiometric slabs that meet at one interface, in vacuum. A metal's slab is about 12 Å thick, and another's about 18 to 22 Å, or less in the densest crystals. The learned potential PET-MAD, with D3, thins the strained film, relaxes each slab's far face, and searches the placings of a few stored endings. It moves a magnetic metal, and some other magnets, only as a whole, and those thin as a usual metal does. For up to three pairs of endings, DFT then relaxes up to 6 Å on each side of the interface, with the rest of the film rigid, and the same atoms of each slab alone. The values are those of the pair with the highest work of separation less the cost of its two cuts, which is the potential's less what the bare slabs gain in DFT. Band edges are the unstrained bulk crystals' in HSE06, plus spin–orbit shifts from r²SCAN in VASP where an element is as heavy as Cu (in a magnet, only with Se, Br, Te or I). They are lined up by the atoms' potentials in each slab's middle, and followed to the interface along any field there. Where a metal's carriers enter r²SCAN's own bands, they are read just behind the relaxed atoms. The crystals were relaxed once beforehand in VASP's r²SCAN+rVV10, and PET-MAD ranked their faces.", "check_against_measurements": {"summary": "The barriers were compared with published measurements on 249 pairs, whatever face was measured and with a pair's two barriers related by its measured gap, and were 0.45 eV off for electrons and 0.53 for holes (root mean square), with the largest misses on wide gaps. Their differences between two substrates under one metal beat predicting none, though for electrons only narrowly without the gaps of over 5 eV, but those between two metals on one substrate didn't: they were 0.44 eV off against 0.38, though 70% of those measured at 0.2 eV or more had the right sign. The works were compared with those of 62 pairs, mostly from liquid drops on ceramics or glass and then raised by 28% (the median by which the solid metals' calculated surface energies exceed their liquids' measured surface tensions), and were 0.76 J/m² too high on average, most of all on nitrides, SiC and diamond, and their differences were worse than predicting none (1.04 against 0.54 J/m²). The dipole is unchecked. Where two metals' barriers were calculated to differ by 0.65 eV or more, the measured difference was typically a third of that, so a ranking of metals is the calculation's, and may not hold in real contacts. The 25 electron barriers that were calculated at 0.6 eV or less, with 1.5 eV or more for holes, were 0.5 eV too low on average. About a fifth of the library was added after this comparison: most of its magnets, ordered alloys and semimetals, every crystal of over 24 atoms, and those with Pr, Nd or a noble gas. Eleven electron barriers with those metals, seven of them Cr's, were then 0.77 eV off, or 0.43 without Cr on BN, which was 2.2 eV too low. Three more were stopped unfinished.", "properties": {"electron barrier": {"bar": "missed, with an error in a change of substrate of 0.63 eV, against a bar of 0.40 and 1.31 for predicting no change", "least_change_taken_as_resolved": "0.65 eV"}, "hole barrier": {"bar": "missed, with an error in a change of substrate of 0.80 eV, against a bar of 0.40 and 1.71 for predicting no change", "least_change_taken_as_resolved": "0.8 eV"}}, "failed": {"a barrier's change between two metals on one substrate": "an error of 0.44 eV, against a bar of 0.40 and 0.38 for predicting no change", "work of separation": "an error in a change of 1.04 J/m², against a bar of 0.45 and 0.54 for predicting no change"}}, "known_limit": "Against measurements of liquid metals on crystals with a gap, this method's works of separation did worse than predicting no change. They are those of ideal, clean faces, and can be many times the measured ones, above all on diamond, SiC and nitrides. Our DFT code often warns that a k-mesh, which is shifted off Γ, lacks the crystal's symmetry. For 107 bulk crystals with that warning, the HSE06 gaps were within 0.1 eV of VASP's. Its effect on the slabs is untested.", "no_result": "In the learned potential PET-MAD the two crystals' atoms mix at once, so the search found no abrupt interface.", "run_times": ["HSE06 band edges of a bulk crystal in our DFT code (5 atoms): 11 s on 16 vCPUs (AMD EPYC).", "r²SCAN+rVV10 potentials and edges of a bulk crystal in our DFT code (5 atoms): 7 s on 16 vCPUs (AMD EPYC)."]}